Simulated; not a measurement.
{"series": "Substitutional Sn at the 1/2⟨111⟩ 71° mixed dislocation in bcc elements", "what_changes": "the host", "about": "These values are gathered from the members' own records, and the series may have further members that aren't given here. A pair of members is compared in the methods that have both. The methods disagree on it if two put it in opposite orders, each by more than any stated margin, and it's otherwise too close to tell if one is within that margin. Signs are counted likewise. A percentage is null where the mean size is within the margin. Agreement between methods doesn't show that they're right.", "quantities": [{"quantity": "the binding energy at the best place found, in eV (positive for attraction)", "methods_and_checks": ["Plane-wave PAW DFT, on periodic arrays of dislocations 1 to 4 nm apart. PBEsol relaxed the structures, or RPBE those of Fe, Co and Ni, and the other methods are single points. This kind of calculation narrowly missed its check against measurements. r²SCAN gave 9 of 13 bindings within a factor of 1.5 (median error 18%), while H in Al, N in Fe, O in Ta and Ag in Al were 36 to 70% too weak. Differences between like cases had 13 of 16 signs right, but a median error of 53%, where 50% was allowed. That covers only the hosts Al, Fe, Ni, Cu, Ag, Ta and W."], "members": [{"member": "Nb", "note": "Its record lists doubts.", "PBEsol": -0.01, "r²SCAN": -0.07, "RPBE": 0.03}, {"member": "Mo", "PBEsol": 0.89, "r²SCAN": 0.89, "RPBE": 0.9}, {"member": "Ta", "note": "Its record lists doubts.", "PBEsol": 0.12, "r²SCAN": 0.06}, {"member": "W", "PBEsol": 1.28, "r²SCAN": 1.31, "RPBE": 1.29}]}]}